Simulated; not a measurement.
{"formula": "Ba2Si2Te5", "space_group": "Pna2_1", "property": "Bader charges", "method": {"name": "r²SCAN+rVV10, with Bader's analysis of the density", "program": "our DFT code", "known_error": "In our tests on over 100 crystals, our DFT code's and VASP's mean charges of an element differed by 0.01 e in the median, and by about 0.3 e at most, in perchlorates, where our DFT code's match a calculation with all the electrons."}, "notes": ["Sites are numbered by element in the order of the structure's list, and are given only where an element's atoms differ by 0.05 e or more.", "A Bader charge is not an oxidation state: in a salt it's usually smaller, and in an alloy it also counts how the atoms share the space.", "Our own script averages the atoms' charges, and gives any maximum of the density on a bond between two like atoms of a non-metal or metalloid to those atoms.", "The values leave out spin–orbit coupling.", "The remaining notes are on the crystal's structure and ground state.", "The gap in r²SCAN+rVV10 is typically 20 to 30% too narrow, by our tests."], "values": {"mean_charges_e": {"Ba": 1.41, "Si": 0.66, "Te": -0.83}, "charges_of_unlike_sites_e": {"Si1": 0.62, "Si2": 0.7, "Te1": -0.92, "Te2": -0.63, "Te3": -0.81, "Te4": -0.88, "Te5": -0.91}, "mean_basin_volumes_Å3": {"Ba": 28.4, "Si": 16.8, "Te": 42.6}}, "structure": {"cell": {"a": 13.396, "b": 9.128, "c": 9.915}, "sites": [["Ba", "4a", 0.1657, 0.1051, 0], ["Ba", "4a", 0.1808, 0.0638, 0.4818], ["Si", "4a", 0.022, 0.3242, 0.6928], ["Si", "4a", 0.0605, 0.5282, 0.3553], ["Te", "4a", 0.0049, 0.9471, 0.2357], ["Te", "4a", 0.0514, 0.6723, 0.9535], ["Te", "4a", 0.081, 0.6998, 0.5499], ["Te", "4a", 0.2093, 0.3473, 0.7193], ["Te", "4a", 0.2059, 0.384, 0.2631]], "relaxed_in": "r²SCAN+rVV10", "starting_structure": "a guess, made by putting other elements into another crystal's structure, and relaxing or resizing it with learned potentials"}, "ground_state": {"method": "r²SCAN+rVV10", "program": "our DFT code", "energy_above_hull_meV_per_atom": 0, "magnetic_order": "none"}, "run_times": {"this_property": ["Our DFT code, r²SCAN+rVV10 single point with Bader charges (36 atoms, 36 k-points): 97 s on 16 vCPUs (AMD EPYC)."]}}